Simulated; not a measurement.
{"property": "ideal shear strength", "host": "In2O3", "host_structure": "bixbyite-type", "load": "shear on (0 1 1) along [1 0 0]", "series": ["Ideal strengths of bixbyite-type In2O3", "The ideal strength of bixbyite-type crystals in shear on (0 1 1) along [1 0 0]"], "definition": "The crystal's (0 1 1) planes, whose normal is z, are sheared evenly towards [1 0 0], which is x, with its atoms and the other five stresses relaxed. The ideal strength is the first peak of the true stress against the engineering strain, along a path that keeps the cell's periodicity and the symmetry that the load leaves. It is an upper bound for a crystal with no defects, and real ones usually fail far below it.", "method": "r²SCAN, PBEsol and RPBE each relaxed the crystal and followed its own path, in VASP 6.6.1 (a patched build), in a cell of 40 atoms with 32 k-points and Gaussian smearing of 0.07 eV. All values are from plane waves to 600 eV and the PAW datasets In_d_GW and O_GW_new. Stresses were corrected for the basis's Pulay stress. An optimiser of ours relaxed whatever the load's symmetry leaves free, until what was left should change the stress by about 1% or 0.02 GPa, though a point, even the peak, can be some 6% high where the crystal is about to give way. The highest point was then nudged, within that symmetry, and relaxed again more tightly. A fall of under 2% or 0.03 GPa isn't counted as a peak. The peak is the highest calculated point, so its strain can be off by half a step, and its stress can be about 2% low. HSE06 is a single point at r²SCAN's peak, on 8 k-points. Its stress is the slope of its energy along that path, with r²SCAN's change to the finer mesh added, so it only estimates its own peak. The runs had no spin. Gaps are those on the k-mesh. There is no spin–orbit coupling, zero-point motion or temperature.", "known_errors": "On the cases calculated so far, the main method missed its check against published measurements, most of them taken from abstracts or at second hand: a crystal's lowest limit in shear differed from the stress at an indenter's first pop-in by 38% (1.9 GPa) at the median of 22 crystals, and was the higher in 12, and the order was right in 83% of the pairs whose measurements differ by over 30%. In a sample of cases, a finer k-mesh with less smearing moved most peaks by under 1%, but several metals' by up to 7%. Where a curve pauses, the mesh can also decide whether that pause counts as the first peak, and so change the value severalfold. Single points in a second code, our DFT code, on the same structures gave most peak stresses within 2%, and all over 1 GPa within 6%. Where PBEsol's peak was estimated in the same way as HSE06's, as a test, it missed that functional's own by 1% at the median, but by over 10% in a few cases.", "peak_stress_GPa": {"r2SCAN": 13.1, "PBEsol": 12.1, "RPBE": 8.65, "HSE06": 12.2}, "agreement": "The methods span 4.45 GPa, or 39% of their mean size.", "strain_at_the_peak_percent": {"r2SCAN": 24.5, "PBEsol": 24.5, "RPBE": 21.0}, "how_the_path_ends": {"r2SCAN, PBEsol and RPBE": "The stress passes through a smooth peak."}, "earlier_instability": "Whether a distortion that the path forbids sets in earlier wasn't tested.", "peak_stress_over_modulus_under_this_load_r2SCAN": 0.201, "unstrained_crystal": {"space_group": "Ia-3 (206)", "conventional_cell_to_which_the_indices_refer": {"r2SCAN": {"a_ang": 10.159}, "PBEsol": {"a_ang": 10.159}, "RPBE": {"a_ang": 10.379}}, "modulus_under_this_load_from_the_elastic_constants_r2SCAN_GPa": 65, "the_same_from_a_parabola_through_the_path's_first_three_points_r2SCAN_GPa": 66, "structure_r2SCAN": {"cell_ang": [[-5.079, 0.0, 7.183], [5.079, -7.183, 0.0], [5.079, 7.183, 0.0]], "atoms_ang": ["In 2.540 0.000 3.592", "In -2.540 0.000 3.592", "In 2.540 3.592 0.000", "In 2.540 -3.592 0.000", "In 4.734 -1.796 1.796", "In 0.345 -5.387 5.387", "In 2.540 3.348 3.348", "In 7.619 0.244 0.244", "In 0.000 -1.552 5.144", "In 0.000 5.144 5.631", "In 0.345 1.796 5.387", "In 4.734 5.387 1.796", "In 2.540 -3.348 3.835", "In -2.540 -0.244 6.939", "In 5.079 1.552 2.040", "In 5.079 -5.144 1.552", "O 3.963 -1.634 3.856", "O 6.196 -0.265 5.226", "O 1.116 -3.327 5.549", "O -1.116 -1.957 6.918", "O 3.882 1.691 3.913", "O 3.882 1.900 6.861", "O 6.276 -0.322 1.900", "O 6.276 -3.270 1.691", "O 1.571 -0.057 5.548", "O 3.508 -1.636 7.126", "O 1.571 3.649 5.227", "O 3.508 5.227 3.649", "O 1.116 1.634 3.327", "O -1.116 0.265 1.957", "O 3.963 3.327 1.634", "O 6.196 1.957 0.265", "O 1.197 -1.691 3.270", "O 1.197 -1.900 0.322", "O -1.197 0.322 5.283", "O -1.197 3.270 5.492", "O 3.508 0.057 1.636", "O 1.571 1.636 0.057", "O 3.508 -3.649 1.956", "O 1.571 -5.227 3.535"]}}, "path_r2SCAN": {"columns": ["strain_percent", "stress_GPa", "energy_meV_per_atom", "volume_change_percent", "strain_along_z_percent", "the_In–O_bond_that_stretches_most_ang", "gap_eV"], "rows": ["0.0 | 0.0 | 0.0 | 0.0 | 0.0 | 2.228 | 1.65", "1.4 | 0.92 | 0.5 | 0.0 | 0.0 | 2.241 | 1.65", "3.5 | 2.28 | 3.2 | 0.0 | 0.0 | 2.262 | 1.64", "7.0 | 4.52 | 13.0 | 0.1 | 0.1 | 2.304 | 1.58", "10.5 | 6.7 | 29.1 | 0.2 | 0.1 | 2.355 | 1.52", "14.0 | 8.77 | 51.3 | 0.3 | 0.2 | 2.417 | 1.44", "17.5 | 10.6 | 79.2 | 0.6 | 0.5 | 2.525 | 1.36", "21.0 | 12.2 | 112.0 | 1.0 | 0.9 | 2.67 | 1.27", "22.8 | 12.8 | 129.9 | 1.3 | 1.3 | 2.776 | 1.23", "24.5 | 13.1 | 148.6 | 1.9 | 2.1 | 2.9 | 1.18", "28.0 | 12.7 | 185.9 | 3.8 | 4.5 | 3.216 | 1.12"]}, "path_PBEsol_strain_percent_and_stress_GPa": "0.0 0.0; 1.4 0.84; 3.5 2.11; 7.0 4.18; 10.5 6.2; 14.0 8.11; 17.5 9.86; 21.0 11.3; 22.8 11.8; 24.5 12.1; 26.2 12.0; 28.0 11.6", "path_RPBE_strain_percent_and_stress_GPa": "0.0 0.0; 1.4 0.74; 3.5 1.83; 7.0 3.62; 10.5 5.31; 14.0 6.84; 17.5 8.07; 20.3 8.64; 21.0 8.65; 21.9 8.53; 22.8 8.29; 24.5 7.93", "at_the_highest_stress_r2SCAN": {"space_group": "P-1 (2)", "stresses_xx_yy_zz_yz_xz_xy_GPa_tension_positive": [0.01, 0.0, 0.0, -0.01, 13.1, 0.01], "bonds_in_the_cell_with_their_lengths_unstrained_and_here_ang": ["2 In–O: 2.23 to 2.90", "2 In–O: 2.23 to 2.77", "2 In–O: 2.23 to 2.68", "2 In–O: 2.18 to 2.49", "2 In–O: 2.18 to 2.43", "2 In–O: 2.18 to 2.40", "2 In–O: 2.21 to 2.38", "31 more sets", "2 In–O: 2.23 to 2.11", "2 In–O: 2.14 to 2.02", "4 In–O: 2.23 to 2.10"], "structure": {"cell_ang": [[-3.299, -0.01, 7.332], [5.068, -7.197, 0.0], [5.05, 7.197, 0.0]], "atoms_ang": ["In 3.409 -0.005 3.666", "In -1.650 -0.005 3.666", "In 2.525 3.598 0.000", "In 2.534 -3.598 0.000", "In 5.181 -1.757 1.699", "In 1.562 -5.363 5.404", "In 3.264 3.342 3.394", "In 7.561 0.189 0.025", "In 1.168 -1.597 5.186", "In 1.319 5.142 5.535", "In 1.638 1.746 5.633", "In 5.257 5.353 1.929", "In 3.555 -3.352 3.938", "In -0.742 -0.200 7.308", "In 5.651 1.587 2.146", "In 5.500 -5.152 1.797", "O 4.890 -1.638 3.886", "O 7.252 -0.195 5.333", "O 2.419 -3.378 5.706", "O 0.614 -1.948 7.149", "O 4.770 1.721 4.053", "O 5.513 1.852 7.099", "O 6.771 -0.280 1.944", "O 6.695 -3.263 1.869", "O 2.826 -0.123 5.710", "O 5.181 -1.675 7.206", "O 2.815 3.606 5.432", "O 4.310 5.221 3.813", "O 1.929 1.627 3.446", "O -0.433 0.184 2.000", "O 4.400 3.368 1.626", "O 6.205 1.938 0.184", "O 2.049 -1.732 3.279", "O 1.305 -1.862 0.233", "O 0.048 0.270 5.388", "O 0.123 3.252 5.463", "O 3.993 0.112 1.622", "O 1.638 1.665 0.126", "O 4.004 -3.616 1.900", "O 2.509 -5.232 3.519"]}}, "gaps_there_on_HSE06's_mesh_eV": {"HSE06": 2.09, "r2SCAN": 1.18}, "run_times": ["r²SCAN relaxation of the crystal, in VASP (40 atoms): 2,118 s on 32 vCPUs (Intel Xeon).", "r²SCAN relaxations along the path, in VASP, 10 runs (40 atoms): 1,219 to 6,574 s each on 32 vCPUs (AMD EPYC, Intel Xeon).", "HSE06 single point at the peak, in VASP (40 atoms): 21,611 s on 32 vCPUs (AMD EPYC).", "r²SCAN single point at the peak, in VASP (40 atoms): 468 s on 32 vCPUs (Intel Xeon).", "r²SCAN phonons and stiffness of the unstrained crystal, in VASP (40 atoms): 32,089 s on 32 vCPUs (AMD EPYC).", "PBEsol relaxation of the crystal, in VASP (40 atoms): 697 s on 32 vCPUs (AMD EPYC).", "PBEsol relaxations along the path, in VASP, 9 runs (40 atoms): 1,215 to 3,648 s each on 32 vCPUs (AMD EPYC, Intel Xeon).", "RPBE relaxation of the crystal, in VASP (40 atoms): 916 s on 32 vCPUs (AMD EPYC).", "RPBE relaxations along the path, in VASP, 10 runs (40 atoms): 1,213 to 3,790 s each on 32 vCPUs (AMD EPYC)."]}